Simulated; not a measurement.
{"subject": "Diffusion of P along the Σ5 (210)[001] symmetric tilt boundary of Rh (fcc)", "series": ["Solutes and the host's own atoms diffusing along the Σ5 (210)[001] symmetric tilt boundary of Rh (fcc), in which the moving element changes", "Diffusion of P along grain boundaries of Rh (fcc), in which the boundary changes", "Diffusion of P along the Σ5 (210)[001] symmetric tilt boundary of metals, in which the host changes"], "method": "Plane-wave PAW r²SCAN, at a cutoff of 450 eV, with no spin–orbit coupling, zero-point energy, tunnelling or entropy. The periodic cell has 150 sites and one defect, 8.5 Å from its images. Its size is fixed, as are the atoms at its second boundary, 13.1 Å away. The perfect crystal's cell has 108 sites, and meshes that are about as dense. A learned potential proposed the defect's forms and the hops between them, some of several atoms at once, within about 4.5 Å of the boundary. An optimiser of ours then relaxed on r²SCAN's forces the forms that might be lowest, and the forms and saddles of the lowest routes, aiming at 0.03 eV/Å, on 5 k-points and with a Gaussian smearing of 0.25 eV. Those runs had no spin. Hops in which atoms pass from site to site in a ring round the cell were left out. Each relaxed hop was traced from end to end, in steps that move no atom by more than about 1 Å, so a short one may have no points but its ends and its top. No frequencies were calculated. Each energy is a single point on 25 k-points, with a search for lower electronic states, extrapolated from a smearing of 0.15 eV. There the program solves a few k-points and interpolates to the rest, and the search's trials take a coarser mesh. The other methods are such single points on r²SCAN's deciding structures, on 25 k-points, scaled to their own volume of Rh: PBEsol (360 eV, lengths × 0.9943) and RPBE (360 eV, lengths × 1.0142). Lengths, charges and moments are r²SCAN's. A route is a chain of hops that carries P on without end, at least partly along the named direction, and its migration barrier is its highest point over that defect's lowest form. A guest and its vacancy or extra atom travel together, within about half the cell's width, so routes on which they part are left out. Each activation energy counts from the lowest state in its own cell, so where the boundary binds the mover it can have a higher one than the crystal and still carry more. An activation energy adds the cost of forming that defect from the lowest state of P in the same cell, with the host's atoms taken from or given to the perfect crystal.", "known_errors": "In random cases without a gap, a second search, twice as hard and on another potential, changed the easiest direction's value by 0.03 eV on average (2% of the mean value), and by over 0.1 eV in 4 of 32, and the other direction's by 0.02 eV on average (1% of the mean value), and by over 0.1 eV in 3 of 32. In tests, mostly of metals' grain boundaries, a new search in a cell of about twice the area changed the easiest direction's value by 0.15 eV on average (8% of the mean value), and by over 0.1 eV in 7 of 12, and the other direction's by 0.13 eV on average (6% of the mean value), and by over 0.1 eV in 3 of 11. One ordered boundary or interface at 0 K isn't a real one, which is more disordered and has many routes.", "lab_check": "This sort missed its lab check, of activation energies in metals. Differences between guests in one metal were off by 0.41 eV, or 148% of their measured size. Differences between metals' self-diffusion were off by 0.50 eV, or 54% of their measured size. Most guests' measurements are of the triple product, which includes segregation, and were compared with the route's top over the guest in the perfect crystal. The median of three of our higher-energy boundaries stood for a polycrystal. Each was taken in its easiest direction, though a real polycrystal needs the harder ones too.", "clean_boundary": {"method": "r²SCAN", "crystal": "fcc", "sigma": 5, "disorientation_deg": 36.87, "energy_J_m2": 1.457, "excess_volume_A": 0.38, "work_of_separation_J_m2": 4.15, "roomiest_hole_radius_A": 2.2, "roomiest_hole_radius_in_the_bulk_A": 1.9, "repeat_in_coincidence_cells": 1, "found_by": "A search of 1,798 trials on interatomic potentials, ranked by the learned PET-MAD, varied the grains' slide, the boundary's number of atoms and its repeat, at the crystal's composition. r²SCAN relaxed the lowest candidates, and this is the lowest of those that ended soundly, or the simplest that ties with it."}, "in_the_perfect_crystal": [{"defect": "P on a site", "searched": {"PET-MAD": {"starts": 5, "forms": 1}, "r²SCAN": {"forms": 1}}, "forms": [{"form": "A", "P": {"neighbours_A": {"Rh": [2.61, 2.62, 2.63, 2.64, 2.65, 2.67, 2.67, 2.68, 2.68, 2.7, 2.71, 2.71]}, "next_atom_beyond_those_A": 3.76, "Voronoi_volume_A3": 13.4, "from_the_nearest_Rh_site_A": 0.06, "Bader_charge_e": -0.1}, "over_the_lowest_form_eV": {"r²SCAN": 0.0}}], "lowest_form_over_the_lowest_state_of_P_here_eV": {"r²SCAN": 0.0, "PBEsol": 0.0, "RPBE": 0.0}}, {"defect": "P in place of Rh, with one Rh vacancy", "searched": {"PET-MAD": {"starts": 20, "forms": 6, "paths": 21}, "r²SCAN": {"forms": 1, "paths": 2, "further_tops_looked_at": 1}}, "forms": [{"form": "A", "P": {"neighbours_A": {"Rh": [2.26, 2.26, 2.27, 2.27]}, "next_atom_beyond_those_A": 3.0, "Voronoi_volume_A3": 16.0, "from_the_nearest_Rh_site_A": 1.34, "Bader_charge_e": 0.22}, "emptiest_Rh_site_before_it_was_emptied": {"neighbours_A": {"Rh": [2.69, 2.69, 2.69, 2.69, 2.69, 2.69, 2.69, 2.69, 2.69, 2.69, 2.69, 2.69]}, "next_atom_beyond_those_A": 3.8, "Voronoi_volume_A3": 13.7}, "nearest_atom_to_that_site_now_A": 1.35, "P_to_that_A": 1.35, "over_the_lowest_form_eV": {"r²SCAN": 0.0}}], "lowest_form_over_the_lowest_state_of_P_here_eV": {"r²SCAN": 1.33, "PBEsol": 1.72, "RPBE": 1.25}, "main_hops": [{"hop": 1, "between_forms": ["A", "A"], "atoms_that_move_A": [["Rh", 2.58], ["Rh", 2.58], ["P", 1.9]], "P_at_the_top": {"neighbours_A": {"Rh": [2.22, 2.33, 2.33, 2.4, 2.4, 2.63, 2.67, 2.67]}, "next_atom_beyond_those_A": 2.9, "Voronoi_volume_A3": 12.1, "Bader_charge_e": 0.1}, "top_over_its_two_ends_eV": {"r²SCAN": [0.74, 0.74]}, "top_over_the_lowest_form_eV": {"r²SCAN": 0.74}}], "lowest_route_in_any_direction": {"hops_in_a_repeat": 2, "repeat_A": 3.8, "highest_hop": 1, "migration_barrier_eV": {"r²SCAN": 0.74, "PBEsol": 0.79, "RPBE": 0.65}}}, {"defect": "P as an interstitial, or on a site beside an interstitial Rh atom", "searched": {"PET-MAD": {"starts": 41, "forms": 2, "paths": 21}, "r²SCAN": {"forms": 2, "paths": 3}}, "forms": [{"form": "A", "P": {"neighbours_A": {"Rh": [2.15, 2.15, 2.15, 2.15, 2.15, 2.15]}, "next_atom_beyond_those_A": 3.33, "Voronoi_volume_A3": 9.9, "from_the_nearest_Rh_site_A": 1.9, "Bader_charge_e": 0.57}, "over_the_lowest_form_eV": {"r²SCAN": 0.0}}, {"form": "B", "P": {"neighbours_A": {"Rh": [2.06, 2.06, 2.06, 2.06]}, "next_atom_beyond_those_A": 3.16, "Voronoi_volume_A3": 11.9, "from_the_nearest_Rh_site_A": 1.64, "Bader_charge_e": 0.93}, "over_the_lowest_form_eV": {"r²SCAN": 2.03}}], "lowest_form_over_the_lowest_state_of_P_here_eV": {"r²SCAN": 1.03, "PBEsol": 1.43, "RPBE": 0.8}, "main_hops": [{"hop": 1, "between_forms": ["A", "B"], "atoms_that_move_A": [["P", 1.64]], "P_at_the_top": {"neighbours_A": {"Rh": [2.03, 2.03, 2.03, 2.19]}, "next_atom_beyond_those_A": 2.81, "Voronoi_volume_A3": 11.4, "Bader_charge_e": 0.9}, "top_over_its_two_ends_eV": {"r²SCAN": [2.13, 0.11]}, "top_over_the_lowest_form_eV": {"r²SCAN": 2.13}}], "lowest_route_in_any_direction": {"hops_in_a_repeat": 2, "repeat_A": 2.69, "highest_hop": 1, "migration_barrier_eV": {"r²SCAN": 2.13, "PBEsol": 2.21, "RPBE": 1.97}}}], "at_the_boundary": [{"defect": "P on a site", "searched": {"PET-MAD": {"starts": 27, "forms": 13}, "r²SCAN": {"forms": 2}}, "forms": [{"form": "A", "P": {"height_A": 1.37, "neighbours_A": {"Rh": [2.24, 2.37, 2.38, 2.38, 2.45, 2.57, 2.58]}, "next_atom_beyond_those_A": 2.92, "Voronoi_volume_A3": 12.7, "from_the_nearest_Rh_site_A": 0.24, "Bader_charge_e": 0.05}, "over_the_lowest_form_eV": {"r²SCAN": 0.0}}, {"form": "B", "P": {"height_A": 1.46, "neighbours_A": {"Rh": [2.25, 2.37, 2.38, 2.38, 2.46, 2.57, 2.57]}, "next_atom_beyond_those_A": 2.97, "Voronoi_volume_A3": 12.8, "from_the_nearest_Rh_site_A": 0.25, "Bader_charge_e": 0.05}, "over_the_lowest_form_eV": {"r²SCAN": 0.01}}], "lowest_form_over_the_lowest_state_of_P_here_eV": {"r²SCAN": 0.12, "PBEsol": 0.13, "RPBE": 0.18}}, {"defect": "P in place of Rh, with one Rh vacancy", "searched": {"PET-MAD": {"starts": 252, "forms": 276, "paths": 1110}, "r²SCAN": {"forms": 20, "paths": 15, "further_tops_looked_at": 30}}, "forms": [{"form": "A", "P": {"height_A": 1.37, "neighbours_A": {"Rh": [2.24, 2.34, 2.34, 2.4, 2.41, 2.54, 2.68, 2.83, 2.91]}, "next_atom_beyond_those_A": 3.24, "Voronoi_volume_A3": 12.5, "from_the_nearest_Rh_site_A": 0.26, "Bader_charge_e": 0.06}, "emptiest_Rh_site_before_it_was_emptied": {"height_A": 1.15, "neighbours_A": {"Rh": [2.37, 2.58, 2.58, 2.6, 2.6, 2.65, 2.65, 2.78, 2.78, 2.85]}, "next_atom_beyond_those_A": 3.63, "Voronoi_volume_A3": 14.3}, "nearest_atom_to_that_site_now_A": 2.08, "P_to_that_A": 3.74, "over_the_lowest_form_eV": {"r²SCAN": 0.0}}, {"form": "B", "P": {"height_A": 0.11, "neighbours_A": {"Rh": [2.16, 2.26, 2.28, 2.28, 2.31]}, "next_atom_beyond_those_A": 2.77, "Voronoi_volume_A3": 13.1, "from_the_nearest_Rh_site_A": 2.07, "Bader_charge_e": 0.21}, "emptiest_Rh_site_before_it_was_emptied": {"height_A": 1.15, "neighbours_A": {"Rh": [2.37, 2.58, 2.58, 2.6, 2.6, 2.65, 2.65, 2.78, 2.78, 2.85]}, "next_atom_beyond_those_A": 3.63, "Voronoi_volume_A3": 14.3}, "nearest_atom_to_that_site_now_A": 2.06, "P_to_that_A": 2.22, "over_the_lowest_form_eV": {"r²SCAN": 0.04}}, {"form": "C", "P": {"height_A": 1.36, "neighbours_A": {"Rh": [2.25, 2.33, 2.34, 2.36, 2.41, 2.47, 2.7, 2.78, 2.78]}, "next_atom_beyond_those_A": 3.32, "Voronoi_volume_A3": 12.1, "from_the_nearest_Rh_site_A": 0.31, "Bader_charge_e": 0.06}, "emptiest_Rh_site_before_it_was_emptied": {"height_A": 1.15, "neighbours_A": {"Rh": [2.37, 2.58, 2.58, 2.6, 2.6, 2.65, 2.65, 2.78, 2.78, 2.85]}, "next_atom_beyond_those_A": 3.63, "Voronoi_volume_A3": 14.3}, "nearest_atom_to_that_site_now_A": 2.04, "P_to_that_A": 3.82, "host_atoms_well_off_their_sites": 1, "over_the_lowest_form_eV": {"r²SCAN": 0.05}}, {"form": "D", "P": {"height_A": 1.14, "neighbours_A": {"Rh": [2.26, 2.29, 2.29, 2.31, 2.37, 2.58]}, "next_atom_beyond_those_A": 2.96, "Voronoi_volume_A3": 13.2, "from_the_nearest_Rh_site_A": 0.91, "Bader_charge_e": 0.16}, "emptiest_Rh_site_before_it_was_emptied": {"height_A": 1.15, "neighbours_A": {"Rh": [2.37, 2.58, 2.58, 2.6, 2.6, 2.65, 2.65, 2.78, 2.78, 2.85]}, "next_atom_beyond_those_A": 3.63, "Voronoi_volume_A3": 14.3}, "nearest_atom_to_that_site_now_A": 1.81, "P_to_that_A": 3.88, "host_atoms_well_off_their_sites": 1, "over_the_lowest_form_eV": {"r²SCAN": 0.1}}, {"form": "E", "P": {"height_A": 1.21, "neighbours_A": {"Rh": [2.23, 2.26, 2.27, 2.32, 2.36, 2.47, 2.6]}, "next_atom_beyond_those_A": 2.99, "Voronoi_volume_A3": 12.0, "from_the_nearest_Rh_site_A": 0.44, "Bader_charge_e": 0.16}, "emptiest_Rh_site_before_it_was_emptied": {"height_A": 1.15, "neighbours_A": {"Rh": [2.37, 2.58, 2.58, 2.6, 2.6, 2.65, 2.65, 2.78, 2.78, 2.85]}, "next_atom_beyond_those_A": 3.63, "Voronoi_volume_A3": 14.3}, "nearest_atom_to_that_site_now_A": 2.09, "P_to_that_A": 4.22, "host_atoms_well_off_their_sites": 5, "over_the_lowest_form_eV": {"r²SCAN": 0.76}}, {"form": "F", "P": {"height_A": 1.14, "neighbours_A": {"Rh": [2.26, 2.28, 2.29, 2.37, 2.38, 2.42, 2.69, 2.8, 2.91]}, "next_atom_beyond_those_A": 3.34, "Voronoi_volume_A3": 12.0, "from_the_nearest_Rh_site_A": 0.8, "Bader_charge_e": 0.08}, "emptiest_Rh_site_before_it_was_emptied": {"height_A": 1.15, "neighbours_A": {"Rh": [2.37, 2.58, 2.58, 2.6, 2.6, 2.65, 2.65, 2.78, 2.78, 2.85]}, "next_atom_beyond_those_A": 3.63, "Voronoi_volume_A3": 14.3}, "nearest_atom_to_that_site_now_A": 2.09, "P_to_that_A": 3.96, "host_atoms_well_off_their_sites": 6, "over_the_lowest_form_eV": {"r²SCAN": 0.83}}], "lowest_form_over_the_lowest_state_of_P_here_eV": {"r²SCAN": 1.21, "PBEsol": 1.31, "RPBE": 1.15}, "main_hops": [{"hop": 1, "between_forms": ["A", "B"], "atoms_that_move_A": [["P", 2.31]], "P_at_the_top": {"height_A": 0.77, "neighbours_A": {"Rh": [2.16, 2.17, 2.23, 2.24]}, "next_atom_beyond_those_A": 2.92, "Voronoi_volume_A3": 14.2, "Bader_charge_e": 0.25}, "top_over_its_two_ends_eV": {"r²SCAN": [0.64, 0.6]}, "top_over_the_lowest_form_eV": {"r²SCAN": 0.64}}, {"hop": 2, "between_forms": ["C", "D"], "atoms_that_move_A": [["Rh", 2.26], ["Rh", 2.21], ["Rh", 0.95]], "Rh_at_the_top": {"height_A": 1.29, "neighbours_A": {"Rh": [2.45, 2.54, 2.55, 2.55, 2.6, 2.62, 2.82, 2.96, 3.03]}, "next_atom_beyond_those_A": 3.22, "Voronoi_volume_A3": 15.6, "Bader_charge_e": -0.0}, "top_over_its_two_ends_eV": {"r²SCAN": [0.95, 0.91]}, "top_over_the_lowest_form_eV": {"r²SCAN": 1.0}}, {"hop": 3, "between_forms": ["E", "F"], "atoms_that_move_A": [["P", 3.54], ["Rh", 0.93]], "P_at_the_top": {"height_A": 1.73, "neighbours_A": {"Rh": [2.16, 2.2, 2.23, 2.45, 2.68, 2.75, 2.8]}, "next_atom_beyond_those_A": 3.11, "Voronoi_volume_A3": 13.3, "Bader_charge_e": 0.18}, "top_over_its_two_ends_eV": {"r²SCAN": [0.71, 0.64]}, "top_over_the_lowest_form_eV": {"r²SCAN": 1.47}}], "lowest_route_along_[001]": {"hops_in_a_repeat": 10, "repeat_A": {"[001]": 3.8, "[1-20]": 0.0}, "highest_hop": 2, "migration_barrier_eV": {"r²SCAN": 1.0, "PBEsol": 1.17, "RPBE": 0.94}}, "lowest_route_along_[1-20]": {"highest_hop": 3, "migration_barrier_eV": {"r²SCAN": 1.47, "PBEsol": 1.62, "RPBE": 1.35}}}, {"defect": "P as an interstitial, or on a site beside an interstitial Rh atom", "searched": {"PET-MAD": {"starts": 150, "forms": 29, "paths": 350}, "r²SCAN": {"forms": 7, "paths": 9, "further_tops_looked_at": 5}}, "forms": [{"form": "A", "P": {"height_A": 0.06, "neighbours_A": {"Rh": [2.22, 2.22, 2.31, 2.39, 2.39, 2.41, 2.41]}, "next_atom_beyond_those_A": 2.79, "Voronoi_volume_A3": 11.1, "from_the_nearest_Rh_site_A": 2.13, "Bader_charge_e": 0.12}, "over_the_lowest_form_eV": {"r²SCAN": 0.0}}, {"form": "B", "P": {"height_A": 0.04, "neighbours_A": {"Rh": [2.18, 2.18, 2.2, 2.21, 2.29, 2.31]}, "next_atom_beyond_those_A": 3.33, "Voronoi_volume_A3": 11.6, "from_the_nearest_Rh_site_A": 1.9, "Bader_charge_e": 0.33}, "over_the_lowest_form_eV": {"r²SCAN": 0.25}}, {"form": "C", "P": {"height_A": 0.03, "neighbours_A": {"Rh": [2.24, 2.24, 2.29, 2.29, 2.29, 2.29]}, "next_atom_beyond_those_A": 3.35, "Voronoi_volume_A3": 12.8, "from_the_nearest_Rh_site_A": 1.82, "Bader_charge_e": 0.24}, "host_atoms_well_off_their_sites": 2, "over_the_lowest_form_eV": {"r²SCAN": 0.62}}, {"form": "D", "P": {"height_A": 1.09, "neighbours_A": {"Rh": [2.26, 2.27, 2.31, 2.34, 2.37, 2.46]}, "next_atom_beyond_those_A": 2.87, "Voronoi_volume_A3": 12.8, "from_the_nearest_Rh_site_A": 0.63, "Bader_charge_e": 0.13}, "Rh_atom_farthest_off_a_site": {"height_A": 0.44, "neighbours_A": {"P": [2.27], "Rh": [2.35, 2.44, 2.49, 2.6, 2.64, 2.67, 2.75, 2.8]}, "next_atom_beyond_those_A": 3.19, "Voronoi_volume_A3": 13.1, "from_the_nearest_Rh_site_A": 1.74}, "P_to_that_A": 2.27, "host_atoms_well_off_their_sites": 1, "over_the_lowest_form_eV": {"r²SCAN": 1.09}}, {"form": "E", "P": {"height_A": 1.32, "neighbours_A": {"Rh": [2.29, 2.33, 2.35, 2.36, 2.46, 2.47, 2.56, 2.83]}, "next_atom_beyond_those_A": 3.14, "Voronoi_volume_A3": 12.5, "from_the_nearest_Rh_site_A": 0.29, "Bader_charge_e": 0.07}, "Rh_atom_farthest_off_a_site": {"height_A": 0.17, "neighbours_A": {"P": [2.33], "Rh": [2.34, 2.47, 2.48, 2.54, 2.57, 2.63, 2.74, 2.82, 2.89]}, "next_atom_beyond_those_A": 3.24, "Voronoi_volume_A3": 12.7, "from_the_nearest_Rh_site_A": 1.98}, "P_to_that_A": 2.33, "host_atoms_well_off_their_sites": 1, "over_the_lowest_form_eV": {"r²SCAN": 1.2}}, {"form": "F", "P": {"height_A": 0.16, "neighbours_A": {"Rh": [2.18, 2.25, 2.25, 2.26, 2.28, 2.37]}, "next_atom_beyond_those_A": 3.29, "Voronoi_volume_A3": 12.8, "from_the_nearest_Rh_site_A": 1.78, "Bader_charge_e": 0.27}, "host_atoms_well_off_their_sites": 1, "over_the_lowest_form_eV": {"r²SCAN": 1.4}}], "lowest_form_over_the_lowest_state_of_P_here_eV": {"r²SCAN": 0.0, "PBEsol": 0.0, "RPBE": 0.0}, "main_hops": [{"hop": 1, "between_forms": ["D", "A"], "atoms_that_move_A": [["P", 1.84], ["Rh", 1.7]], "P_at_the_top": {"height_A": 0.79, "neighbours_A": {"Rh": [2.2, 2.23, 2.25, 2.29, 2.3]}, "next_atom_beyond_those_A": 2.65, "Voronoi_volume_A3": 12.3, "Bader_charge_e": 0.22}, "top_over_its_two_ends_eV": {"r²SCAN": [0.27, 1.35]}, "top_over_the_lowest_form_eV": {"r²SCAN": 1.35}}, {"hop": 2, "between_forms": ["F", "C"], "atoms_that_move_A": [["Rh", 1.62]], "Rh_at_the_top": {"height_A": 0.83, "neighbours_A": {"P": [2.25], "Rh": [2.42, 2.44, 2.6, 2.66, 2.7, 2.83]}, "next_atom_beyond_those_A": 3.05, "Voronoi_volume_A3": 15.1, "Bader_charge_e": -0.03}, "top_over_its_two_ends_eV": {"r²SCAN": [0.2, 0.98]}, "top_over_the_lowest_form_eV": {"r²SCAN": 1.61}}, {"hop": 3, "between_forms": ["C", "E"], "atoms_that_move_A": [["P", 1.85], ["Rh", 1.4]], "P_at_the_top": {"height_A": 0.94, "neighbours_A": {"Rh": [2.16, 2.23, 2.23, 2.46, 2.46, 2.48, 2.49]}, "next_atom_beyond_those_A": 3.12, "Voronoi_volume_A3": 12.3, "Bader_charge_e": 0.16}, "top_over_its_two_ends_eV": {"r²SCAN": [1.0, 0.43]}, "top_over_the_lowest_form_eV": {"r²SCAN": 1.63}}, {"hop": 4, "between_forms": ["B", "F"], "atoms_that_move_A": [["Rh", 1.78]], "Rh_at_the_top": {"height_A": 0.78, "neighbours_A": {"P": [2.35], "Rh": [2.35, 2.39, 2.6, 2.64, 2.7, 2.88]}, "next_atom_beyond_those_A": 2.96, "Voronoi_volume_A3": 15.1, "Bader_charge_e": 0.01}, "top_over_its_two_ends_eV": {"r²SCAN": [1.4, 0.24]}, "top_over_the_lowest_form_eV": {"r²SCAN": 1.65}}], "lowest_route_along_[001]": {"hops_in_a_repeat": 5, "repeat_A": {"[001]": 3.8, "[1-20]": 0.0}, "highest_hop": 1, "migration_barrier_eV": {"r²SCAN": 1.35, "PBEsol": 1.52, "RPBE": 1.29}}, "lowest_route_along_[1-20]": {"hops_in_a_repeat": 5, "repeat_A": {"[001]": 1.9, "[1-20]": 4.25}, "highest_hop": 4, "migration_barrier_eV": {"r²SCAN": 1.65, "PBEsol": 1.95, "RPBE": 1.55}}}], "result": {"in the perfect crystal": {"carried_in_r²SCAN_by": "P in place of Rh, with one Rh vacancy", "activation_energy_eV": {"r²SCAN": 2.07, "PBEsol": 2.51, "RPBE": 1.89}}, "along [001]": {"carried_in_r²SCAN_by": "P as an interstitial, or on a site beside an interstitial Rh atom", "activation_energy_eV": {"r²SCAN": 1.35, "PBEsol": 1.52, "RPBE": 1.29}}, "along [1-20]": {"carried_in_r²SCAN_by": "P as an interstitial, or on a site beside an interstitial Rh atom", "activation_energy_eV": {"r²SCAN": 1.65, "PBEsol": 1.95, "RPBE": 1.55}}, "segregation_energy_eV_negative_if_bound": {"r²SCAN": -1.89, "PBEsol": -1.89, "RPBE": -1.85}, "easiest_top_over_the_lowest_state_in_the_perfect_crystal_eV": {"r²SCAN": -0.54, "PBEsol": -0.36, "RPBE": -0.56}, "easiest_direction_less_the_perfect_crystal_eV": {"r²SCAN": -0.72, "PBEsol": -0.99, "RPBE": -0.61}, "agreement": "The methods agree on the sign. In r²SCAN, PBEsol and RPBE the activation energy is lower along the boundary. They span 0.38 eV, or 38% of the largest.", "with_the_segregation_energy_counted": {"about": "That difference plus the segregation energy is the change in the activation energy of the flux of P, while it's dilute and in equilibrium with the perfect crystal. A strongly bound one soon fills its sites, and then gains less.", "easiest_direction_less_the_perfect_crystal_eV": {"r²SCAN": -2.61, "PBEsol": -2.87, "RPBE": -2.45}, "agreement": "The methods agree on the sign. In r²SCAN, PBEsol and RPBE that flux has a lower activation energy along the boundary. They span 0.42 eV, or 15% of the largest."}, "log10_rates": {"about": "The common logarithm of (kT/h) exp(−E/kT), per second, with that activation energy as E. The prefactor is assumed, and entropies and correlation are left out, so it may be off by a few powers of ten.", "at_100_C": {"easiest direction": {"r²SCAN": -5.3, "PBEsol": -7.6, "RPBE": -4.5, "spread": 3.1}, "perfect crystal": {"r²SCAN": -15.1, "PBEsol": -21.0, "RPBE": -12.6, "spread": 8.4}}, "at_400_C": {"easiest direction": {"r²SCAN": 3.0, "PBEsol": 1.8, "RPBE": 3.5, "spread": 1.7}, "perfect crystal": {"r²SCAN": -2.4, "PBEsol": -5.6, "RPBE": -1.0, "spread": 4.6}}}}, "structures": {"of": "P as an interstitial, or on a site beside an interstitial Rh atom, at the boundary, relaxed in r²SCAN", "cell_A": [[9.5016, -4.2492, 0.0], [0.0, 8.4984, 0.0], [0.0, 0.0, 26.248]], "boundary_at_z_A": 13.12, "symbols": "Rh Rh Rh Rh Rh Rh Rh Rh Rh Rh Rh Rh Rh Rh Rh Rh Rh Rh Rh Rh Rh Rh Rh Rh Rh Rh Rh Rh Rh Rh Rh Rh Rh Rh Rh Rh Rh Rh Rh Rh Rh Rh Rh Rh Rh Rh Rh Rh Rh Rh Rh Rh Rh Rh Rh Rh Rh Rh Rh Rh Rh Rh Rh Rh Rh Rh Rh Rh Rh Rh Rh Rh Rh Rh Rh Rh Rh Rh Rh Rh Rh Rh Rh Rh Rh Rh Rh Rh Rh Rh Rh Rh Rh Rh Rh Rh Rh Rh Rh Rh Rh Rh Rh Rh Rh Rh Rh Rh Rh Rh Rh Rh Rh Rh Rh Rh Rh Rh Rh Rh Rh Rh Rh Rh Rh Rh Rh Rh Rh Rh Rh Rh Rh Rh Rh Rh Rh Rh Rh Rh Rh Rh Rh Rh Rh Rh Rh Rh Rh Rh P", "lowest_form_A": [[0.95, 2.61, 1.15], [2.85, 0.88, 1.79], [2.85, 0.83, 24.38], [0.95, 2.54, 25.02], [0.95, 0.02, 26.21], [4.75, 2.61, 1.15], [6.65, 0.88, 1.79], [6.65, 0.83, 24.38], [4.75, 2.54, 25.02], [4.75, 0.02, 26.21], [2.85, 6.86, 1.15], [4.75, 5.13, 1.79], [4.75, 5.08, 24.38], [2.85, 6.79, 25.02], [2.85, 4.27, 26.21], [8.55, 2.61, 1.15], [10.45, 0.88, 1.79], [10.45, 0.83, 24.38], [8.55, 2.54, 25.02], [8.55, 0.02, 26.21], [6.65, 6.86, 1.15], [8.55, 5.13, 1.79], [8.55, 5.08, 24.38], [6.65, 6.79, 25.02], [6.65, 4.27, 26.21], [-0.95, 3.43, 2.68], [0.95, 1.71, 3.56], [2.85, 0.02, 4.36], [-0.95, 2.57, 5.23], [0.95, 0.88, 6.08], [0.95, 3.43, 6.89], [2.85, 1.74, 7.77], [0.95, 0.04, 8.6], [0.95, 2.59, 9.44], [2.85, 0.88, 10.32], [-0.97, 3.4, 11.22], [0.95, 1.72, 11.9], [0.95, 4.23, 13.1], [0.95, 1.67, 14.27], [-0.96, 3.35, 14.94], [2.85, 0.83, 15.85], [0.95, 2.54, 16.72], [-0.95, 4.22, 17.52], [2.85, 1.68, 18.4], [0.95, 3.38, 19.27], [0.95, 0.82, 20.08], [-0.95, 2.52, 20.94], [0.95, 4.22, 21.8], [0.95, 1.65, 22.6], [-0.95, 3.38, 23.48], [2.85, 3.43, 2.68], [4.75, 1.71, 3.57], [6.65, 0.02, 4.37], [2.85, 2.57, 5.23], [4.75, 0.87, 6.1], [4.75, 3.43, 6.9], [6.65, 1.73, 7.77], [4.74, 0.03, 8.63], [4.75, 2.59, 9.44], [6.63, 0.86, 10.3], [2.87, 3.4, 11.22], [4.76, 1.69, 11.89], [4.75, 4.24, 13.09], [4.76, 1.64, 14.28], [2.87, 3.35, 14.95], [6.63, 0.81, 15.86], [4.75, 2.54, 16.72], [2.85, 4.22, 17.52], [6.65, 1.68, 18.4], [4.75, 3.38, 19.27], [4.75, 0.82, 20.06], [2.85, 2.52, 20.94], [4.75, 4.22, 21.8], [4.75, 1.65, 22.6], [2.85, 3.38, 23.48], [0.95, 7.68, 2.68], [2.85, 5.96, 3.57], [4.75, 4.27, 4.37], [0.95, 6.82, 5.23], [2.85, 5.12, 6.11], [2.85, 7.68, 6.89], [4.75, 5.98, 7.77], [2.85, 4.28, 8.64], [2.86, 6.84, 9.42], [4.77, 5.11, 10.3], [0.95, 7.7, 11.17], [2.92, 5.93, 11.87], [2.91, 8.53, 13.08], [2.91, 5.88, 14.31], [0.95, 7.65, 15.0], [4.77, 5.06, 15.86], [2.86, 6.79, 16.75], [0.95, 8.48, 17.56], [4.75, 5.93, 18.4], [2.85, 7.63, 19.27], [2.85, 5.06, 20.06], [0.95, 6.76, 20.94], [2.85, 8.46, 21.8], [2.85, 5.9, 22.6], [0.95, 7.63, 23.48], [6.65, 3.43, 2.68], [8.55, 1.71, 3.57], [10.45, 0.02, 4.37], [6.65, 2.57, 5.23], [8.55, 0.87, 6.11], [8.55, 3.44, 6.89], [10.45, 1.74, 7.77], [8.55, 0.03, 8.64], [8.54, 2.59, 9.42], [10.45, 0.86, 10.3], [6.64, 3.42, 11.22], [8.48, 1.68, 11.87], [8.49, 4.28, 13.08], [8.49, 1.63, 14.31], [6.64, 3.37, 14.94], [10.45, 0.81, 15.87], [8.54, 2.54, 16.75], [6.66, 4.22, 17.54], [10.45, 1.68, 18.4], [8.55, 3.38, 19.28], [8.55, 0.82, 20.06], [6.65, 2.51, 20.94], [8.55, 4.22, 21.8], [8.55, 1.65, 22.59], [6.65, 3.38, 23.48], [4.75, 7.68, 2.68], [6.65, 5.96, 3.57], [8.55, 4.27, 4.36], [4.75, 6.82, 5.23], [6.65, 5.12, 6.1], [6.65, 7.68, 6.9], [8.56, 5.98, 7.77], [6.66, 4.28, 8.63], [6.65, 6.84, 9.44], [8.55, 5.13, 10.32], [4.77, 7.67, 11.22], [6.65, 5.94, 11.89], [6.66, 8.49, 13.09], [6.64, 5.89, 14.28], [4.76, 7.62, 14.94], [8.55, 5.08, 15.85], [6.65, 6.79, 16.72], [4.74, 8.47, 17.54], [8.55, 5.93, 18.4], [6.65, 7.63, 19.27], [6.65, 5.07, 20.06], [4.75, 6.76, 20.94], [6.65, 8.46, 21.8], [6.65, 5.9, 22.6], [4.75, 7.63, 23.48], [0.95, 6.54, 13.07]], "top_of_the_easiest_route_A": [[0.95, 2.61, 1.15], [2.85, 0.88, 1.79], [2.85, 0.83, 24.38], [0.95, 2.54, 25.02], [0.95, 0.02, 26.21], [4.75, 2.61, 1.15], [6.65, 0.88, 1.79], [6.65, 0.83, 24.38], [4.75, 2.54, 25.02], [4.75, 0.02, 26.21], [2.85, 6.86, 1.15], [4.75, 5.13, 1.79], [4.75, 5.08, 24.38], [2.85, 6.79, 25.02], [2.85, 4.27, 26.21], [8.55, 2.61, 1.15], [10.45, 0.88, 1.79], [10.45, 0.83, 24.38], [8.55, 2.54, 25.02], [8.55, 0.02, 26.21], [6.65, 6.86, 1.15], [8.55, 5.13, 1.79], [8.55, 5.08, 24.38], [6.65, 6.79, 25.02], [6.65, 4.27, 26.21], [-0.94, 3.44, 2.69], [0.97, 1.73, 3.57], [2.87, 0.05, 4.36], [-0.92, 2.6, 5.23], [0.98, 0.92, 6.11], [0.98, 3.48, 6.92], [2.88, 1.79, 7.76], [0.99, 0.1, 8.66], [1.03, 2.66, 9.51], [2.95, 0.9, 10.21], [-0.95, 3.56, 11.23], [2.0, 1.85, 12.31], [0.93, 4.28, 13.11], [0.77, 1.56, 14.39], [-1.04, 3.32, 14.98], [2.81, 0.74, 15.84], [0.9, 2.48, 16.75], [-1.0, 4.17, 17.54], [2.81, 1.63, 18.4], [0.92, 3.33, 19.27], [0.92, 0.77, 20.06], [-0.98, 2.48, 20.94], [0.93, 4.19, 21.81], [0.93, 1.63, 22.6], [-0.96, 3.37, 23.48], [2.86, 3.44, 2.68], [4.77, 1.73, 3.57], [6.67, 0.05, 4.36], [2.88, 2.6, 5.24], [4.79, 0.92, 6.1], [4.79, 3.49, 6.88], [6.7, 1.79, 7.77], [4.83, 0.08, 8.61], [4.81, 2.67, 9.4], [6.68, 0.96, 10.31], [3.01, 3.62, 11.08], [4.82, 1.79, 11.89], [4.76, 4.25, 13.11], [4.7, 1.54, 14.27], [2.79, 3.25, 14.88], [6.6, 0.76, 15.86], [4.68, 2.47, 16.72], [2.8, 4.16, 17.52], [6.61, 1.62, 18.4], [4.71, 3.32, 19.27], [4.72, 0.77, 20.06], [2.82, 2.48, 20.94], [4.73, 4.19, 21.8], [4.74, 1.63, 22.6], [2.84, 3.36, 23.48], [0.96, 7.69, 2.68], [2.86, 5.98, 3.56], [4.77, 4.3, 4.36], [0.98, 6.85, 5.23], [2.88, 5.17, 6.1], [2.88, 7.73, 6.89], [4.79, 6.05, 7.76], [2.9, 4.36, 8.61], [2.89, 6.91, 9.44], [4.84, 5.22, 10.28], [1.05, 7.79, 11.3], [2.95, 6.03, 11.9], [2.95, 8.22, 13.25], [2.8, 5.78, 14.3], [0.9, 7.53, 14.97], [4.7, 4.99, 15.85], [2.8, 6.72, 16.73], [0.91, 8.41, 17.53], [4.7, 5.87, 18.4], [2.82, 7.58, 19.27], [2.82, 5.02, 20.06], [0.92, 6.73, 20.94], [2.83, 8.44, 21.8], [2.83, 5.88, 22.59], [0.94, 7.61, 23.48], [6.66, 3.44, 2.68], [8.57, 1.73, 3.57], [10.47, 0.04, 4.38], [6.68, 2.6, 5.23], [8.59, 0.92, 6.1], [8.59, 3.48, 6.9], [10.48, 1.79, 7.78], [8.6, 0.1, 8.64], [8.6, 2.67, 9.45], [10.49, 0.96, 10.34], [6.66, 3.47, 11.22], [8.6, 1.81, 11.91], [8.44, 4.14, 13.18], [8.48, 1.56, 14.3], [6.57, 3.29, 14.97], [10.4, 0.74, 15.83], [8.5, 2.47, 16.73], [6.58, 4.15, 17.56], [10.41, 1.62, 18.39], [8.52, 3.33, 19.27], [8.52, 0.77, 20.06], [6.63, 2.48, 20.94], [8.53, 4.19, 21.8], [8.54, 1.63, 22.6], [6.64, 3.36, 23.48], [4.76, 7.7, 2.68], [6.67, 5.98, 3.57], [8.57, 4.3, 4.37], [4.78, 6.85, 5.23], [6.69, 5.17, 6.1], [6.7, 7.73, 6.89], [8.6, 6.05, 7.8], [6.69, 4.34, 8.62], [6.7, 6.92, 9.43], [8.62, 5.17, 10.32], [4.8, 7.74, 11.23], [6.65, 6.02, 11.93], [6.61, 8.49, 13.13], [6.58, 5.83, 14.32], [4.74, 7.54, 15.0], [8.44, 4.98, 15.91], [6.61, 6.72, 16.76], [4.71, 8.41, 17.55], [8.52, 5.87, 18.42], [6.61, 7.58, 19.28], [6.62, 5.02, 20.06], [4.72, 6.73, 20.94], [6.63, 8.44, 21.8], [6.64, 5.88, 22.6], [4.74, 7.61, 23.48], [-0.23, 1.8, 12.34]]}, "run_times": ["search for forms and paths on the learned potential PET-MAD, 29 runs (107 to 151 atoms): 2 to 2,351 s each on 8 vCPUs (AMD EPYC, Intel Xeon).", "search for forms and paths on the learned potential PET-MAD, 2 runs (149 to 151 atoms): 2,173 to 11,993 s each on 16 vCPUs (AMD EPYC, Intel Xeon).", "r²SCAN relaxations of forms, paths and saddles in the DFT code, 65 runs (149 to 151 atoms): 105 to 3,147 s each on 16 vCPUs (AMD EPYC, Intel Xeon).", "r²SCAN single point, with a search for lower electronic states, in the DFT code, 24 runs (107 to 151 atoms): 33 to 79 s each on one H100.", "PBEsol stresses of the perfect crystal, for its lattice, in the DFT code (1 atoms): 6 s on 16 vCPUs (AMD EPYC).", "PBEsol single point, with a search for lower electronic states, in the DFT code, 6 runs (149 to 150 atoms): 26 to 34 s each on one H100.", "RPBE stresses of the perfect crystal, for its lattice, in the DFT code (1 atoms): 5 s on 16 vCPUs (AMD EPYC).", "RPBE single point, with a search for lower electronic states, in the DFT code, 7 runs (149 to 151 atoms): 26 to 33 s each on one H100.", "r²SCAN single point, with a search for lower electronic states, in the DFT code, 3 runs (151 atoms): 1,189 to 1,262 s each on 16 vCPUs (AMD EPYC).", "PBEsol single point, with a search for lower electronic states, in the DFT code, 4 runs (151 atoms): 507 to 818 s each on 16 vCPUs (Intel Xeon).", "RPBE single point, with a search for lower electronic states, in the DFT code, 3 runs (151 atoms): 562 to 592 s each on 16 vCPUs (Intel Xeon).", "r²SCAN single point, with a search for lower electronic states, in the DFT code, 2 runs (108 to 150 atoms): 39 to 61 s each on one H200.", "PBEsol single point, with a search for lower electronic states, in the DFT code (150 atoms): 33 s on one H200.", "RPBE single point, with a search for lower electronic states, in the DFT code (150 atoms): 27 s on one H200.", "r²SCAN relaxations of forms, paths and saddles in the DFT code, 11 runs (107 to 109 atoms): 252 to 2,412 s each on 8 vCPUs (AMD EPYC, Intel Xeon).", "PBEsol single point, with a search for lower electronic states, in the DFT code, 6 runs (107 to 109 atoms): 139 to 561 s each on 8 vCPUs (AMD EPYC, AMD EPYC 9755).", "RPBE single point, with a search for lower electronic states, in the DFT code, 6 runs (107 to 109 atoms): 259 to 474 s each on 8 vCPUs (AMD EPYC, AMD EPYC 9755)."]}